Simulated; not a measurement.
{"series": "Substitutional Ta at the 1/2⟨110⟩ 60° dislocation in fcc elements", "what_changes": "the host", "about": "These values are gathered from the members' own records, and the series may have further members that aren't given here. A pair of members is compared in the methods that have both. The methods disagree on it if two put it in opposite orders, each by more than any stated margin, and it's otherwise too close to tell if one is within that margin. Signs are counted likewise. A percentage is null where the mean size is within the margin. Agreement between methods doesn't show that they're right.", "quantities": [{"quantity": "the binding energy at the best place found, in eV (positive for attraction)", "methods_and_checks": ["Plane-wave PAW DFT, on periodic arrays of dislocations 1 to 4 nm apart. PBEsol relaxed the structures, or RPBE those of Fe, Co and Ni, and the other methods are single points. This kind of calculation narrowly missed its check against measurements. r²SCAN gave 9 of 13 bindings within a factor of 1.5 (median error 18%), while H in Al, N in Fe, O in Ta and Ag in Al were 36 to 70% too weak. Differences between like cases had 13 of 16 signs right, but a median error of 53%, where 50% was allowed. That covers only the hosts Al, Fe, Ni, Cu, Ag, Ta and W."], "members": [{"member": "Al", "note": "Its record lists doubts.", "PBEsol": -0.01, "r²SCAN": -0.01, "RPBE": -0.01}, {"member": "Cu"}, {"member": "Rh"}, {"member": "Ir"}, {"member": "Pt", "PBEsol": 0.12, "r²SCAN": 0.08, "RPBE": 0.08}, {"member": "Au", "note": "Its record lists doubts.", "PBEsol": -0.04, "r²SCAN": -0.05, "RPBE": -0.05}]}]}